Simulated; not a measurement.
{"subject": "Diffusion of H along the (11-23)[1-100] symmetric tilt boundary of Ru (hcp)", "series": ["Solutes and the host's own atoms diffusing along the (11-23)[1-100] symmetric tilt boundary of Ru (hcp), in which the moving element changes", "Diffusion of H along grain boundaries of Ru (hcp), in which the boundary changes", "Diffusion of H along the (11-23)[1-100] symmetric tilt boundary of metals, in which the host changes"], "method": "Plane-wave PAW r²SCAN, at a cutoff of 510 eV, with no spin–orbit coupling, zero-point energy, tunnelling or entropy. The periodic cell has 156 sites and one defect, 9.2 Å from its images. Its size is fixed, as are the atoms at its second boundary, 13.0 Å away. The perfect crystal's cell has 96 sites, and meshes that are about as dense. A learned potential proposed the defect's forms and the hops between them, some of several atoms at once, within about 4.5 Å of the boundary. An optimiser of ours then relaxed on r²SCAN's forces the forms that might be lowest, and the forms and saddles of the lowest routes, aiming at 0.03 eV/Å, on 4 k-points and with a Gaussian smearing of 0.25 eV. Those runs had no spin. Hops in which atoms pass from site to site in a ring round the cell were left out. Each relaxed hop was traced from end to end, in steps that move no atom by more than about 0.7 Å, so a short one may have no points but its ends and its top. No frequencies were calculated. Each energy is a single point on 25 k-points, with a search for lower electronic states, extrapolated from a smearing of 0.15 eV. There the program solves a few k-points and interpolates to the rest, and the search's trials take a coarser mesh. The other methods are such single points on r²SCAN's deciding structures, on 25 k-points, scaled to their own volume of Ru: PBEsol (480 eV, lengths × 0.9954) and RPBE (480 eV, lengths × 1.0116). Lengths, charges and moments are r²SCAN's. A route is a chain of hops that carries H on without end, at least partly along the named direction, and its migration barrier is its highest point over that defect's lowest form. Each activation energy counts from the lowest state in its own cell, so where the boundary binds the mover it can have a higher one than the crystal and still carry more. An activation energy adds the cost of forming that defect from the lowest state of H in the same cell, with the host's atoms taken from or given to the perfect crystal. H was made to travel only as an interstitial.", "known_errors": "In random cases without a gap, a second search, twice as hard and on another potential, changed the easiest direction's value by 0.03 eV on average (2% of the mean value), and by over 0.1 eV in 4 of 32, and the other direction's by 0.02 eV on average (1% of the mean value), and by over 0.1 eV in 3 of 32. In tests, mostly of metals' grain boundaries, a new search in a cell of about twice the area changed the easiest direction's value by 0.15 eV on average (8% of the mean value), and by over 0.1 eV in 7 of 12, and the other direction's by 0.13 eV on average (6% of the mean value), and by over 0.1 eV in 3 of 11. One ordered boundary or interface at 0 K isn't a real one, which is more disordered and has many routes.", "lab_check": "This sort missed its lab check, of activation energies in metals. Differences between guests in one metal were off by 0.41 eV, or 148% of their measured size. Differences between metals' self-diffusion were off by 0.50 eV, or 54% of their measured size. Most guests' measurements are of the triple product, which includes segregation, and were compared with the route's top over the guest in the perfect crystal. The median of three of our higher-energy boundaries stood for a polycrystal. Each was taken in its easiest direction, though a real polycrystal needs the harder ones too.", "clean_boundary": {"method": "r²SCAN", "crystal": "hcp", "disorientation_deg": 87.18, "energy_J_m2": 1.886, "excess_volume_A": 0.29, "work_of_separation_J_m2": 5.13, "roomiest_hole_radius_A": 2.09, "roomiest_hole_radius_in_the_bulk_A": 1.89, "repeat_in_coincidence_cells": 1, "found_by": "A search of 1,621 trials on interatomic potentials, ranked by the learned PET-MAD, varied the grains' slide, the boundary's number of atoms and its repeat, at the crystal's composition. r²SCAN relaxed the lowest candidates, and this is the lowest of those that ended soundly, or the simplest that ties with it."}, "in_the_perfect_crystal": [{"defect": "H on a site", "searched": {"PET-MAD": {"starts": 5, "forms": 1}, "r²SCAN": {"forms": 1}}, "forms": [{"form": "A", "H": {"neighbours_A": {"Ru": [1.92, 1.93, 1.98, 1.98, 2.4]}, "next_atom_beyond_those_A": 3.05, "Voronoi_volume_A3": 11.5, "from_the_nearest_Ru_site_A": 1.4, "Bader_charge_e": -0.18}, "over_the_lowest_form_eV": {"r²SCAN": 0.0}}], "lowest_form_over_the_lowest_state_of_H_here_eV": {"r²SCAN": 2.39, "PBEsol": 2.6, "RPBE": 2.27}}, {"defect": "H as an interstitial", "searched": {"PET-MAD": {"starts": 23, "forms": 2, "paths": 16}, "r²SCAN": {"forms": 1, "paths": 1}}, "forms": [{"form": "A", "H": {"neighbours_A": {"Ru": [1.93, 1.93, 1.93, 1.93, 1.93, 1.93]}, "next_atom_beyond_those_A": 3.31, "Voronoi_volume_A3": 7.2, "Bader_charge_e": -0.23}, "over_the_lowest_form_eV": {"r²SCAN": 0.0}}], "lowest_form_over_the_lowest_state_of_H_here_eV": {"r²SCAN": 0.0, "PBEsol": 0.0, "RPBE": 0.0}, "main_hops": [{"hop": 1, "between_forms": ["A", "A"], "atoms_that_move_A": [["H", 2.13]], "H_at_the_top": {"neighbours_A": {"Ru": [1.67, 1.67, 1.67]}, "next_atom_beyond_those_A": 2.65, "Voronoi_volume_A3": 8.2, "Bader_charge_e": -0.23}, "top_over_its_two_ends_eV": {"r²SCAN": [0.52, 0.52]}, "top_over_the_lowest_form_eV": {"r²SCAN": 0.52}}], "lowest_route_in_any_direction": {"hops_in_a_repeat": 2, "repeat_A": 4.26, "highest_hop": 1, "migration_barrier_eV": {"r²SCAN": 0.52, "PBEsol": 0.58, "RPBE": 0.49}}}], "at_the_boundary": [{"defect": "H on a site", "searched": {"PET-MAD": {"starts": 25, "forms": 10}, "r²SCAN": {"forms": 2}}, "forms": [{"form": "A", "H": {"height_A": 0.11, "neighbours_A": {"Ru": [1.79, 1.9, 1.96]}, "next_atom_beyond_those_A": 2.78, "Voronoi_volume_A3": 13.4, "from_the_nearest_Ru_site_A": 1.21, "Bader_charge_e": -0.21}, "over_the_lowest_form_eV": {"r²SCAN": 0.0}}], "lowest_form_over_the_lowest_state_of_H_here_eV": {"r²SCAN": 1.31, "PBEsol": 1.54, "RPBE": 1.25}}, {"defect": "H as an interstitial", "searched": {"PET-MAD": {"starts": 83, "forms": 31, "paths": 422}, "r²SCAN": {"forms": 10, "paths": 9, "further_tops_looked_at": 18}}, "forms": [{"form": "A", "H": {"height_A": 0.0, "neighbours_A": {"Ru": [1.83, 2.04, 2.04, 2.12, 2.16]}, "next_atom_beyond_those_A": 2.66, "Voronoi_volume_A3": 9.3, "Bader_charge_e": -0.18}, "over_the_lowest_form_eV": {"r²SCAN": 0.0}}, {"form": "B", "H": {"height_A": 0.14, "neighbours_A": {"Ru": [1.8, 1.9, 1.93, 2.13, 2.28]}, "next_atom_beyond_those_A": 2.67, "Voronoi_volume_A3": 9.1, "Bader_charge_e": -0.19}, "over_the_lowest_form_eV": {"r²SCAN": 0.01}}, {"form": "C", "H": {"height_A": 0.71, "neighbours_A": {"Ru": [1.87, 1.93, 1.97, 2.0, 2.16]}, "next_atom_beyond_those_A": 2.56, "Voronoi_volume_A3": 8.9, "Bader_charge_e": -0.19}, "over_the_lowest_form_eV": {"r²SCAN": 0.04}}, {"form": "D", "H": {"height_A": 0.25, "neighbours_A": {"Ru": [1.85, 1.93, 2.03, 2.09, 2.13]}, "next_atom_beyond_those_A": 2.51, "Voronoi_volume_A3": 9.2, "Bader_charge_e": -0.21}, "over_the_lowest_form_eV": {"r²SCAN": 0.05}}, {"form": "E", "H": {"height_A": 1.17, "neighbours_A": {"Ru": [1.93, 1.95, 1.97, 2.02, 2.05, 2.1]}, "next_atom_beyond_those_A": 2.98, "Voronoi_volume_A3": 8.4, "Bader_charge_e": -0.21}, "over_the_lowest_form_eV": {"r²SCAN": 0.17}}], "lowest_form_over_the_lowest_state_of_H_here_eV": {"r²SCAN": 0.0, "PBEsol": 0.0, "RPBE": 0.0}, "main_hops": [{"hop": 1, "between_forms": ["A", "D"], "atoms_that_move_A": [["H", 0.88]], "H_at_the_top": {"height_A": 0.25, "neighbours_A": {"Ru": [1.85, 1.93, 2.03, 2.09, 2.13]}, "next_atom_beyond_those_A": 2.51, "Voronoi_volume_A3": 9.2, "Bader_charge_e": -0.21}, "top": "Its higher end, as no barrier was found between the two.", "top_over_its_two_ends_eV": {"r²SCAN": [0.05, 0.0]}, "top_over_the_lowest_form_eV": {"r²SCAN": 0.05}}, {"hop": 2, "between_forms": ["D", "E"], "atoms_that_move_A": [["H", 1.7]], "H_at_the_top": {"height_A": 0.75, "neighbours_A": {"Ru": [1.81, 1.84, 1.87]}, "next_atom_beyond_those_A": 2.34, "Voronoi_volume_A3": 9.2, "Bader_charge_e": -0.18}, "top_over_its_two_ends_eV": {"r²SCAN": [0.2, 0.08]}, "top_over_the_lowest_form_eV": {"r²SCAN": 0.24}}, {"hop": 3, "between_forms": ["A", "E"], "atoms_that_move_A": [["H", 3.33]], "H_at_the_top": {"height_A": 0.25, "neighbours_A": {"Ru": [1.78, 1.79, 1.9]}, "next_atom_beyond_those_A": 2.22, "Voronoi_volume_A3": 9.2, "Bader_charge_e": -0.19}, "top_over_its_two_ends_eV": {"r²SCAN": [0.3, 0.13]}, "top_over_the_lowest_form_eV": {"r²SCAN": 0.3}}, {"hop": 4, "between_forms": ["C", "D"], "atoms_that_move_A": [["H", 2.42]], "H_at_the_top": {"height_A": 0.22, "neighbours_A": {"Ru": [1.67, 1.78, 1.78]}, "next_atom_beyond_those_A": 2.46, "Voronoi_volume_A3": 9.9, "Bader_charge_e": -0.22}, "top_over_its_two_ends_eV": {"r²SCAN": [0.27, 0.26]}, "top_over_the_lowest_form_eV": {"r²SCAN": 0.31}}, {"hop": 5, "between_forms": ["E", "C"], "atoms_that_move_A": [["H", 3.37]], "H_at_the_top": {"height_A": 1.49, "neighbours_A": {"Ru": [1.74, 1.76, 1.77]}, "next_atom_beyond_those_A": 2.3, "Voronoi_volume_A3": 8.4, "Bader_charge_e": -0.22}, "top_over_its_two_ends_eV": {"r²SCAN": [0.35, 0.48]}, "top_over_the_lowest_form_eV": {"r²SCAN": 0.52}}], "lowest_route_along_[1-100]": {"hops_in_a_repeat": 3, "repeat_A": {"[1-100]": 4.68, "[11-2-2]": 0.0}, "highest_hop": 3, "migration_barrier_eV": {"r²SCAN": 0.3, "PBEsol": 0.32, "RPBE": 0.27}}, "lowest_route_along_[11-2-2]": {"hops_in_a_repeat": 3, "repeat_A": {"[1-100]": 2.34, "[11-2-2]": 5.88}, "highest_hop": 5, "migration_barrier_eV": {"r²SCAN": 0.52, "PBEsol": 0.58, "RPBE": 0.48}}}], "result": {"in the perfect crystal": {"carried_in_r²SCAN_by": "H as an interstitial", "activation_energy_eV": {"r²SCAN": 0.52, "PBEsol": 0.58, "RPBE": 0.49}}, "along [1-100]": {"carried_in_r²SCAN_by": "H as an interstitial", "activation_energy_eV": {"r²SCAN": 0.3, "PBEsol": 0.32, "RPBE": 0.27}}, "along [11-2-2]": {"carried_in_r²SCAN_by": "H as an interstitial", "activation_energy_eV": {"r²SCAN": 0.52, "PBEsol": 0.58, "RPBE": 0.48}}, "segregation_energy_eV_negative_if_bound": {"r²SCAN": -0.2, "PBEsol": -0.25, "RPBE": -0.19}, "easiest_top_over_the_lowest_state_in_the_perfect_crystal_eV": {"r²SCAN": 0.09, "PBEsol": 0.07, "RPBE": 0.08}, "easiest_direction_less_the_perfect_crystal_eV": {"r²SCAN": -0.22, "PBEsol": -0.26, "RPBE": -0.23}, "agreement": "The methods agree on the sign. In r²SCAN, PBEsol and RPBE the activation energy is lower along the boundary. They span 0.04 eV, or 15% of the largest.", "with_the_segregation_energy_counted": {"about": "That difference plus the segregation energy is the change in the activation energy of the flux of H, while it's dilute and in equilibrium with the perfect crystal. A strongly bound one soon fills its sites, and then gains less.", "easiest_direction_less_the_perfect_crystal_eV": {"r²SCAN": -0.42, "PBEsol": -0.51, "RPBE": -0.42}, "agreement": "The methods agree on the sign. In r²SCAN, PBEsol and RPBE that flux has a lower activation energy along the boundary. They span 0.09 eV, or 18% of the largest."}, "log10_rates": {"about": "The common logarithm of (kT/h) exp(−E/kT), per second, with that activation energy as E. The prefactor is assumed, and entropies and correlation are left out, so it may be off by a few powers of ten.", "at_100_C": {"easiest direction": {"r²SCAN": 8.8, "PBEsol": 8.6, "RPBE": 9.2, "spread": 0.6}, "perfect crystal": {"r²SCAN": 5.9, "PBEsol": 5.1, "RPBE": 6.3, "spread": 1.2}}, "at_400_C": {"easiest direction": {"r²SCAN": 10.9, "PBEsol": 10.8, "RPBE": 11.1, "spread": 0.3}, "perfect crystal": {"r²SCAN": 9.3, "PBEsol": 8.8, "RPBE": 9.5, "spread": 0.7}}}}, "structures": {"of": "H as an interstitial, at the boundary, relaxed in r²SCAN", "cell_A": [[7.0255, -5.8839, 0.0], [7.0255, 5.8839, 0.0], [0.0, 0.0, 26.038]], "boundary_at_z_A": 13.02, "symbols": "Ru Ru Ru Ru Ru Ru Ru Ru Ru Ru Ru Ru Ru Ru Ru Ru Ru Ru Ru Ru Ru Ru Ru Ru Ru Ru Ru Ru Ru Ru Ru Ru Ru Ru Ru Ru Ru Ru Ru Ru Ru Ru Ru Ru Ru Ru Ru Ru Ru Ru Ru Ru Ru Ru Ru Ru Ru Ru Ru Ru Ru Ru Ru Ru Ru Ru Ru Ru Ru Ru Ru Ru Ru Ru Ru Ru Ru Ru Ru Ru Ru Ru Ru Ru Ru Ru Ru Ru Ru Ru Ru Ru Ru Ru Ru Ru Ru Ru Ru Ru Ru Ru Ru Ru Ru Ru Ru Ru Ru Ru Ru Ru Ru Ru Ru Ru Ru Ru Ru Ru Ru Ru Ru Ru Ru Ru Ru Ru Ru Ru Ru Ru Ru Ru Ru Ru Ru Ru Ru Ru Ru Ru Ru Ru Ru Ru Ru Ru Ru Ru Ru Ru Ru Ru Ru Ru H", "lowest_form_A": [[2.34, 2.72, 0.0], [1.21, 0.24, 0.58], [-0.11, 3.74, 1.21], [3.74, 1.25, 1.69], [0.95, 1.25, 24.35], [0.11, 3.74, 24.83], [3.48, 0.24, 25.46], [7.02, 2.72, 0.0], [5.89, 0.24, 0.58], [4.57, 3.74, 1.21], [8.42, 1.25, 1.69], [5.63, 1.25, 24.35], [4.79, 3.74, 24.83], [8.16, 0.24, 25.46], [11.71, 2.72, 0.0], [10.58, 0.24, 0.58], [9.26, 3.74, 1.21], [13.1, 1.25, 1.69], [10.31, 1.25, 24.35], [9.48, 3.74, 24.83], [12.84, 0.24, 25.46], [2.17, 4.59, 2.03], [1.38, 2.13, 2.56], [-0.18, 5.55, 3.08], [-0.96, 3.1, 3.59], [-0.17, 0.61, 4.08], [1.38, 4.01, 4.54], [2.16, 1.54, 5.03], [-0.96, 4.96, 5.53], [-0.17, 2.48, 6.02], [3.72, 0.0, 6.51], [2.17, 3.41, 7.0], [1.38, 0.93, 7.49], [-0.18, 4.34, 7.98], [3.72, 1.87, 8.48], [2.17, 5.28, 8.94], [1.37, 2.79, 9.42], [2.16, 0.33, 9.94], [-0.97, 3.75, 10.46], [-0.17, 1.29, 10.98], [1.38, 4.64, 11.34], [2.21, 2.15, 11.81], [-1.11, 5.6, 12.42], [-0.01, 3.14, 13.01], [1.13, 5.62, 13.62], [2.43, 2.14, 14.23], [-1.39, 4.62, 14.71], [0.16, 1.29, 15.07], [0.97, 3.75, 15.58], [2.52, 0.33, 16.11], [3.31, 2.78, 16.61], [2.51, 5.27, 17.1], [0.96, 1.87, 17.57], [0.18, 4.34, 18.06], [3.3, 0.92, 18.55], [2.51, 3.4, 19.04], [0.96, -0.0, 19.53], [0.17, 2.48, 20.02], [0.96, 4.95, 20.51], [2.52, 1.54, 21.01], [-1.38, 4.01, 21.5], [0.17, 0.61, 21.96], [0.96, 3.1, 22.44], [0.18, 5.55, 22.96], [3.31, 2.13, 23.48], [2.51, 4.59, 24.01], [6.86, 4.59, 2.03], [6.06, 2.13, 2.56], [4.51, 5.55, 3.08], [3.72, 3.1, 3.6], [4.52, 0.61, 4.08], [6.07, 4.01, 4.54], [6.84, 1.54, 5.03], [3.73, 4.96, 5.53], [4.51, 2.48, 6.02], [8.4, -0.0, 6.51], [6.85, 3.4, 7.0], [6.07, 0.93, 7.49], [4.5, 4.34, 7.98], [8.4, 1.87, 8.47], [6.86, 5.28, 8.93], [6.06, 2.79, 9.42], [6.85, 0.33, 9.93], [3.7, 3.76, 10.46], [4.51, 1.29, 10.98], [6.07, 4.63, 11.33], [6.93, 2.15, 11.81], [3.54, 5.66, 12.44], [4.68, 3.18, 13.02], [5.82, 5.64, 13.6], [7.16, 2.15, 14.23], [3.29, 4.63, 14.71], [4.85, 1.28, 15.05], [5.66, 3.75, 15.58], [7.2, 0.33, 16.1], [7.99, 2.78, 16.62], [7.19, 5.27, 17.1], [5.64, 1.87, 17.56], [4.86, 4.34, 18.06], [7.98, 0.92, 18.55], [7.2, 3.4, 19.04], [5.64, -0.0, 19.53], [4.86, 2.48, 20.02], [5.64, 4.96, 20.51], [7.2, 1.54, 21.01], [3.3, 4.01, 21.5], [4.85, 0.61, 21.96], [5.65, 3.1, 22.44], [4.86, 5.55, 22.96], [7.99, 2.13, 23.48], [7.19, 4.59, 24.01], [11.54, 4.59, 2.03], [10.74, 2.13, 2.56], [9.19, 5.55, 3.08], [8.4, 3.1, 3.6], [9.2, 0.61, 4.08], [10.75, 4.01, 4.54], [11.53, 1.54, 5.03], [8.41, 4.96, 5.53], [9.19, 2.48, 6.02], [13.09, 0.0, 6.51], [11.54, 3.4, 7.0], [10.75, 0.93, 7.49], [9.18, 4.34, 7.98], [13.09, 1.87, 8.47], [11.54, 5.28, 8.94], [10.74, 2.79, 9.42], [11.53, 0.33, 9.94], [8.39, 3.76, 10.46], [9.2, 1.3, 10.97], [10.75, 4.62, 11.33], [11.6, 2.14, 11.81], [8.23, 5.62, 12.42], [9.38, 3.14, 13.02], [10.47, 5.59, 13.63], [11.82, 2.13, 14.23], [7.99, 4.64, 14.7], [9.53, 1.28, 15.06], [10.34, 3.75, 15.58], [11.89, 0.32, 16.1], [12.67, 2.78, 16.62], [11.88, 5.27, 17.1], [10.33, 1.87, 17.57], [9.55, 4.34, 18.06], [12.66, 0.92, 18.55], [11.88, 3.4, 19.04], [10.33, -0.0, 19.53], [9.54, 2.48, 20.02], [10.32, 4.95, 20.51], [11.89, 1.54, 21.01], [7.98, 4.01, 21.5], [9.53, 0.61, 21.96], [10.33, 3.1, 22.44], [9.54, 5.55, 22.96], [12.68, 2.13, 23.48], [11.88, 4.59, 24.01], [4.7, 1.35, 13.01]], "top_of_the_easiest_route_A": [[2.34, 2.72, 0.0], [1.21, 0.24, 0.58], [-0.11, 3.74, 1.21], [3.74, 1.25, 1.69], [0.95, 1.25, 24.35], [0.11, 3.74, 24.83], [3.48, 0.24, 25.46], [7.02, 2.72, 0.0], [5.89, 0.24, 0.58], [4.57, 3.74, 1.21], [8.42, 1.25, 1.69], [5.63, 1.25, 24.35], [4.79, 3.74, 24.83], [8.16, 0.24, 25.46], [11.71, 2.72, 0.0], [10.58, 0.24, 0.58], [9.26, 3.74, 1.21], [13.1, 1.25, 1.69], [10.31, 1.25, 24.35], [9.48, 3.74, 24.83], [12.84, 0.24, 25.46], [2.17, 4.59, 2.03], [1.37, 2.12, 2.56], [-0.18, 5.54, 3.08], [-0.97, 3.09, 3.59], [-0.17, 0.6, 4.07], [1.38, 4.0, 4.54], [2.16, 1.53, 5.03], [-0.96, 4.94, 5.52], [-0.18, 2.46, 6.01], [3.71, -0.02, 6.5], [2.16, 3.38, 7.0], [1.38, 0.9, 7.48], [-0.19, 4.31, 7.97], [3.71, 1.84, 8.48], [2.16, 5.25, 8.94], [1.36, 2.76, 9.42], [2.15, 0.3, 9.92], [-0.98, 3.7, 10.43], [-0.18, 1.25, 10.98], [1.36, 4.61, 11.34], [2.22, 2.12, 11.81], [-1.13, 5.47, 12.32], [0.01, 3.1, 13.02], [1.13, 5.65, 13.62], [2.45, 2.17, 14.23], [-1.38, 4.65, 14.7], [0.17, 1.32, 15.07], [0.97, 3.78, 15.58], [2.53, 0.36, 16.11], [3.32, 2.82, 16.62], [2.52, 5.3, 17.1], [0.97, 1.9, 17.57], [0.19, 4.36, 18.06], [3.3, 0.95, 18.56], [2.52, 3.42, 19.04], [0.97, 0.02, 19.54], [0.18, 2.49, 20.02], [0.96, 4.97, 20.51], [2.53, 1.56, 21.01], [-1.38, 4.02, 21.5], [0.17, 0.62, 21.96], [0.97, 3.11, 22.44], [0.18, 5.56, 22.96], [3.31, 2.13, 23.48], [2.51, 4.6, 24.01], [6.86, 4.59, 2.03], [6.06, 2.12, 2.56], [4.51, 5.54, 3.08], [3.72, 3.09, 3.59], [4.51, 0.6, 4.08], [6.06, 4.0, 4.54], [6.84, 1.53, 5.03], [3.72, 4.94, 5.52], [4.5, 2.46, 6.02], [8.4, -0.02, 6.5], [6.84, 3.38, 7.0], [6.06, 0.9, 7.48], [4.49, 4.31, 7.98], [8.4, 1.85, 8.47], [6.85, 5.25, 8.93], [6.04, 2.76, 9.42], [6.84, 0.3, 9.91], [3.71, 3.72, 10.46], [4.5, 1.25, 10.98], [6.06, 4.61, 11.33], [6.88, 2.1, 11.8], [3.55, 5.6, 12.41], [4.68, 3.17, 13.03], [5.82, 5.67, 13.58], [7.19, 2.24, 14.28], [3.29, 4.66, 14.7], [4.85, 1.33, 15.07], [5.66, 3.79, 15.59], [7.21, 0.36, 16.1], [8.01, 2.82, 16.65], [7.2, 5.3, 17.11], [5.65, 1.9, 17.57], [4.87, 4.36, 18.06], [7.98, 0.95, 18.56], [7.2, 3.42, 19.05], [5.65, 0.02, 19.53], [4.86, 2.5, 20.02], [5.64, 4.97, 20.52], [7.21, 1.56, 21.01], [3.3, 4.02, 21.5], [4.85, 0.62, 21.96], [5.65, 3.11, 22.45], [4.86, 5.56, 22.96], [7.99, 2.13, 23.48], [7.2, 4.6, 24.01], [11.54, 4.59, 2.03], [10.74, 2.12, 2.56], [9.19, 5.54, 3.08], [8.4, 3.09, 3.59], [9.2, 0.6, 4.08], [10.74, 4.0, 4.54], [11.52, 1.53, 5.03], [8.4, 4.94, 5.52], [9.19, 2.46, 6.02], [13.08, -0.02, 6.5], [11.53, 3.38, 6.99], [10.74, 0.9, 7.48], [9.17, 4.32, 7.98], [13.08, 1.84, 8.46], [11.53, 5.25, 8.93], [10.73, 2.76, 9.42], [11.52, 0.3, 9.92], [8.38, 3.72, 10.46], [9.18, 1.26, 10.98], [10.72, 4.6, 11.32], [11.58, 2.11, 11.8], [8.24, 5.6, 12.41], [9.38, 3.14, 13.03], [10.5, 5.66, 13.6], [11.82, 2.17, 14.23], [8.01, 4.69, 14.71], [9.54, 1.32, 15.08], [10.35, 3.78, 15.58], [11.89, 0.36, 16.1], [12.68, 2.82, 16.62], [11.89, 5.3, 17.1], [10.34, 1.9, 17.57], [9.56, 4.37, 18.06], [12.67, 0.95, 18.56], [11.89, 3.42, 19.04], [10.34, 0.02, 19.53], [9.54, 2.5, 20.02], [10.33, 4.97, 20.51], [11.89, 1.56, 21.01], [7.99, 4.02, 21.5], [9.54, 0.62, 21.96], [10.34, 3.11, 22.45], [9.55, 5.56, 22.96], [12.68, 2.13, 23.48], [11.88, 4.6, 24.01], [6.36, 1.03, 13.27]]}, "run_times": ["search for forms and paths on the learned potential PET-MAD, 16 runs (96 to 157 atoms): 2 to 1,767 s each on 8 vCPUs (AMD EPYC, Intel Xeon).", "search for forms and paths on the learned potential PET-MAD (157 atoms): 2,851 s on 16 vCPUs (AMD EPYC).", "r²SCAN relaxations of forms, paths and saddles in the DFT code, 31 runs (156 to 157 atoms): 98 to 3,545 s each on 16 vCPUs (AMD EPYC, Intel Xeon).", "r²SCAN single point, with a search for lower electronic states, in the DFT code, 10 runs (156 to 157 atoms): 1,180 to 2,838 s each on 16 vCPUs (AMD EPYC, Intel Xeon, Intel Xeon Platinum 8488C).", "PBEsol stresses of the perfect crystal, for its lattice, in the DFT code (2 atoms): 13 s on 16 vCPUs (AMD EPYC).", "PBEsol single point, with a search for lower electronic states, in the DFT code, 3 runs (156 to 157 atoms): 30 to 34 s each on one H100.", "RPBE stresses of the perfect crystal, for its lattice, in the DFT code (2 atoms): 13 s on 16 vCPUs (AMD EPYC).", "RPBE single point, with a search for lower electronic states, in the DFT code, 3 runs (156 to 157 atoms): 32 to 36 s each on one H100.", "PBEsol single point, with a search for lower electronic states, in the DFT code, 4 runs (157 atoms): 644 to 975 s each on 16 vCPUs (AMD EPYC, Intel Xeon 6975P-C).", "RPBE single point, with a search for lower electronic states, in the DFT code, 4 runs (157 atoms): 883 to 1,465 s each on 16 vCPUs (AMD EPYC, Intel Xeon Platinum 8488C).", "r²SCAN single point, with a search for lower electronic states, in the DFT code (156 atoms): 51 s on one H100.", "r²SCAN relaxations of forms, paths and saddles in the DFT code, 3 runs (96 to 97 atoms): 325 to 997 s each on 8 vCPUs (AMD EPYC, Intel Xeon).", "r²SCAN single point, with a search for lower electronic states, in the DFT code, 4 runs (96 to 97 atoms): 584 to 987 s each on 8 vCPUs (AMD EPYC, Intel Xeon).", "PBEsol single point, with a search for lower electronic states, in the DFT code, 4 runs (96 to 97 atoms): 355 to 1,461 s each on 8 vCPUs (AMD EPYC, Intel Xeon).", "RPBE single point, with a search for lower electronic states, in the DFT code, 4 runs (96 to 97 atoms): 338 to 732 s each on 8 vCPUs (AMD EPYC, Intel Xeon)."]}